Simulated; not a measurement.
{"material": "R3m MoS₂(0001) on C2/c SnNb₂O₆(100)", "family": "junctions of semiconductors and insulators", "design": {"substrate": "SnNb2O6", "film": "MoS2 R3m", "fit": 1}, "method": "One abrupt interface between two stoichiometric slabs in vacuum, at 0 K, with the film strained to the substrate. Indices are on the axes of each space group's standard setting. Each crystal was relaxed beforehand in r²SCAN+rVV10 in VASP. The learned potential PET-MAD ranked its faces and endings, and with D3 chose the arrangement, and but for magnetic metals and some other magnets set the film's thinning and inner displacements and each slab's far face, which DFT holds as they are. r²SCAN+rVV10 in our DFT code (PAW, 480 eV, dipole correction) relaxed up to 6 Å on each side of the interface, and the same atoms of each slab alone, for up to three pairs of endings. The values are those of the pair with the highest work of separation less the cost of its two cuts, which is the potential's less what the bare slabs gain in DFT. Band edges are those of the unstrained bulk crystals in HSE06, plus any spin–orbit shift from r²SCAN in VASP, lined up by the atoms' potentials in each slab's middle, and followed to the interface along any field there.", "check_against_measurements": {"summary": "The valence offsets were compared with published measurements on 103 pairs, whatever face was measured, and the conduction offsets on 40, many of them derived from measured gaps. They were 0.91 and 0.93 eV off (root mean square). Half of the valence offsets were within 0.38 eV, but 19 missed by over 1 eV, and the worst by 3.9 eV. Sorted afterwards, those with a face that is said to be made neutral by a partly filled plane, or with a warning of a field, did no better than predicting no change, and those with a gap of over 6 eV were about 1.2 eV off. The work and the dipole are unchecked. About a fifth of the library was added after this comparison: most of its magnets, ordered alloys and semimetals, every crystal of over 24 atoms, and those with Pr, Nd or a noble gas.", "properties": {"valence offset": {"bar": "missed, with a mean error in a change of 0.92 eV, against a bar of 0.35 and 1.76 for predicting no change", "least_change_taken_as_resolved": "0.95 eV"}, "conduction offset": {"bar": "missed, with a mean error in a change of 0.70 eV, against a bar of 0.35 and 1.42 for predicting no change", "least_change_taken_as_resolved": "0.95 eV"}}}, "known_limit": "Our DFT code often warns that a k-mesh, which is shifted off Γ, lacks the crystal's symmetry. For 107 bulk crystals with that warning, the HSE06 gaps were within 0.1 eV of VASP's. Its effect on the slabs is untested.", "warnings": ["Nothing tests how far the two crystals would react in time, or whether this interface could be grown. Other faces, endings or oxygen contents can give very different values."], "caution": "Some of these results are doubtful; see the notes after them.", "substrate": {"formula": "SnNb2O6", "space_group": "C2/c", "lattice_lengths_A": [17.081, 4.876, 5.55], "face": "(100)", "cells_in_the_ending": 1, "outer_planes_before_relaxing": "Sn, O₂ at 1.2 Å, O₂ at 2.4 Å, Nb₂ at 2.9 Å (the cut goes through a plane of Sn₂, and leaves it partly filled, with Sn)", "on_the_relaxed_bare_face": "each element's outermost atom lies at a depth of 0.0 Å for Sn, 0.8 Å for O and 2.4 Å for Nb", "hse06_gap_eV": 2.48, "r2scan_rvv10_gap_without_spin_orbit_coupling_eV": 1.91, "spin_orbit_coupling_included": true, "bare_ionisation_energy_eV": 5.57, "bare_electron_affinity_eV": 3.09}, "film": {"formula": "MoS2", "space_group": "R3m", "lattice_lengths_A": [3.178, 3.178, 18.608], "face": "(0001)", "cells_in_the_ending": 1, "outer_planes_before_relaxing": "S, Mo at 1.6 Å", "on_the_relaxed_bare_face": "each element's outermost atom lies at a depth of 0.0 Å for S and 1.5 Å for Mo", "note": "The lattice lengths are the unstrained crystal's, and the bare levels the strained film's.", "hse06_gap_eV": 1.41, "r2scan_rvv10_gap_without_spin_orbit_coupling_eV": 1.02, "spin_orbit_coupling_included": true, "bare_ionisation_energy_eV": 5.81, "bare_electron_affinity_eV": 4.4}, "fit": "6 cells of MoS₂(0001) on 2 of SnNb₂O₆(100), with [10-10] along [001], in 54.1 Å² and 180 atoms; the film is strained by +2.3% and +0.9% in the plane and −0.5% along its normal", "values": {"valence_offset_eV": -0.05, "conduction_offset_eV": -1.12, "work_of_separation_J_per_m2": 0.22, "shortest_distance_across_A": 3.42, "interface_dipole_eV": 0.19, "alignment": "between types I and II, as the two valence edges are nearly level"}, "standard_errors": {}, "definitions": {"valence_offset_eV": "The film's valence edge less the substrate's.", "conduction_offset_eV": "The film's conduction edge less the substrate's.", "work_of_separation_J_per_m2": "The energy to part the interface into two relaxed slabs, with the film still strained.", "shortest_distance_across_A": "The shortest distance between an atom of the substrate and one of the film.", "interface_dipole_eV": "How far joining raises the film's levels against the substrate's, from where a common vacuum level puts them."}, "search": ["the learned potential PET-MAD, with D3's dispersion, relaxed 32 placings, and has a work of separation of 0.26 J/m² for this one", "SnNb₂O₆ ends, before relaxing and in one cell of its face, in Sn, O₂ at 1.2 Å, O₂ at 2.4 Å, Nb₂ at 2.9 Å (the cut goes through a plane of Sn₂, and leaves it partly filled, with Sn)", "MoS₂ ends, before relaxing and in one cell of its face, in S, Mo at 1.6 Å"], "other_endings": [], "bonding": "shortest distance across 3.42 Å (S–Sn, the film's atom first); contacts within 1.17 times their covalent radii and 0.7 Å of both atoms' shortest: none", "structure": {"cell_A": [[0.0, 5.55, 0.0], [-9.753, 0.0, 0.0], [0.0, 0.0, 64.0]], "symbols": "Sn O O O O Nb Nb O O O O Nb Nb O O O O Sn Sn O O O O Nb Nb O O O O Nb Nb O O O O Sn Sn O O O O Nb Nb O O O O Nb Nb O O O O Sn Sn O O O O Nb Nb O O O O Nb Nb O O O O Sn Sn O O O O Nb Nb O O O O Nb Nb O O O O Sn Sn O O O O Nb Nb O O O O Nb Nb O O O O Sn S Mo S S Mo S S Mo S S Mo S S Mo S S Mo S S Mo S S Mo S S Mo S S Mo S S Mo S S Mo S S Mo S S Mo S S Mo S S Mo S S Mo S S Mo S S Mo S S Mo S S Mo S S Mo S S Mo S S Mo S", "substrate_atoms": 108, "positions_from_the_learned_potential_A": [[-3.87, 0.71, 7.4], [-2.9, 4.57, 8.17], [-2.26, 1.7, 8.29], [-4.77, 2.81, 9.34], [-0.08, 0.15, 9.25], [-3.61, 4.15, 9.8], [-1.34, 1.46, 9.84], [-2.69, 0.39, 10.73], [-2.16, 3.18, 10.7], [-4.62, 4.39, 11.71], [-0.28, 1.6, 11.77], [-3.71, 0.62, 12.61], [-1.17, 3.4, 12.61], [-2.64, 2.05, 13.07], [-2.24, 4.83, 13.07], [-4.49, 0.19, 14.26], [-0.39, 2.97, 14.26], [-1.14, 1.09, 15.5], [-3.74, 3.86, 15.5], [-0.39, 4.76, 16.74], [-4.49, 1.98, 16.74], [-2.24, 2.9, 17.94], [-2.64, 0.12, 17.94], [-1.17, 4.33, 18.39], [-3.71, 1.55, 18.39], [-0.31, 0.59, 19.24], [-4.57, 3.37, 19.24], [-2.13, 4.51, 20.3], [-2.75, 1.73, 20.3], [-1.27, 0.77, 21.15], [-3.61, 3.55, 21.15], [-0.2, 2.2, 21.6], [-4.67, 4.98, 21.6], [-2.05, 0.34, 22.8], [-2.83, 3.12, 22.8], [-3.58, 1.24, 24.04], [-1.3, 4.01, 24.04], [-2.83, 4.91, 25.28], [-2.05, 2.13, 25.28], [-4.67, 3.05, 26.47], [-0.2, 0.27, 26.47], [-3.6, 4.46, 26.94], [-1.28, 1.68, 26.94], [-2.71, 0.72, 27.82], [-2.15, 3.49, 27.77], [-4.6, 4.69, 28.81], [-0.3, 1.89, 28.85], [-3.7, 0.94, 29.76], [-1.09, 3.63, 29.69], [-2.61, 2.35, 30.22], [-2.32, 5.0, 30.23], [-4.38, 0.49, 31.39], [-0.25, 3.35, 31.27], [-3.39, 4.29, 32.1], [-8.75, 0.71, 7.4], [-7.78, 4.57, 8.17], [-7.14, 1.7, 8.29], [-9.64, 2.81, 9.34], [-4.96, 0.15, 9.25], [-8.49, 4.15, 9.8], [-6.22, 1.46, 9.84], [-7.57, 0.39, 10.73], [-7.04, 3.18, 10.7], [-9.5, 4.39, 11.71], [-5.16, 1.6, 11.77], [-8.58, 0.62, 12.61], [-6.05, 3.4, 12.61], [-7.52, 2.05, 13.07], [-7.11, 4.83, 13.07], [-9.37, 0.19, 14.26], [-5.26, 2.97, 14.26], [-6.02, 1.09, 15.5], [-8.61, 3.86, 15.5], [-5.26, 4.76, 16.74], [-9.37, 1.98, 16.74], [-7.11, 2.9, 17.94], [-7.52, 0.12, 17.94], [-6.05, 4.33, 18.39], [-8.58, 1.55, 18.39], [-5.18, 0.59, 19.24], [-9.45, 3.37, 19.24], [-7.01, 4.51, 20.3], [-7.62, 1.73, 20.3], [-6.14, 0.77, 21.15], [-8.48, 3.55, 21.15], [-5.08, 2.2, 21.6], [-9.55, 4.98, 21.6], [-6.93, 0.34, 22.8], [-7.7, 3.12, 22.8], [-8.46, 1.24, 24.04], [-6.17, 4.01, 24.04], [-7.7, 4.91, 25.28], [-6.93, 2.13, 25.28], [-9.55, 3.05, 26.47], [-5.08, 0.27, 26.47], [-8.47, 4.46, 26.95], [-6.16, 1.68, 26.94], [-7.59, 0.72, 27.83], [-7.02, 3.49, 27.77], [-9.47, 4.69, 28.82], [-5.19, 1.89, 28.85], [-8.58, 0.93, 29.78], [-5.96, 3.63, 29.69], [-7.5, 2.36, 30.25], [-7.18, 5.0, 30.22], [-9.24, 0.44, 31.4], [-5.1, 3.38, 31.27], [-8.25, 4.19, 32.06], [-4.28, 5.48, 56.6], [-4.28, 1.79, 55.06], [-4.28, 5.48, 53.52], [-2.66, 4.56, 50.49], [-2.66, 0.86, 48.95], [-2.66, 4.56, 47.41], [-2.66, 0.86, 44.32], [-4.28, 5.49, 42.78], [-2.66, 0.86, 41.24], [-4.28, 5.48, 38.21], [-4.29, 1.79, 36.68], [-4.29, 5.49, 35.13], [-7.53, 5.48, 56.6], [-7.53, 1.79, 55.06], [-7.53, 5.48, 53.52], [-5.91, 4.56, 50.49], [-5.91, 0.86, 48.95], [-5.91, 4.56, 47.41], [-5.91, 0.86, 44.32], [-7.53, 5.49, 42.78], [-5.91, 0.86, 41.24], [-7.54, 5.49, 38.21], [-7.54, 1.79, 36.68], [-7.53, 5.5, 35.14], [-5.91, 2.71, 56.6], [-5.91, 4.56, 55.06], [-5.91, 2.71, 53.52], [-4.28, 1.78, 50.49], [-4.28, 3.64, 48.95], [-4.28, 1.78, 47.41], [-4.28, 3.63, 44.32], [-5.91, 2.71, 42.78], [-4.28, 3.63, 41.24], [-5.91, 2.71, 38.22], [-5.91, 4.56, 36.67], [-5.91, 2.71, 35.13], [-1.03, 5.48, 56.6], [-1.03, 1.79, 55.06], [-1.03, 5.48, 53.52], [-9.16, 4.56, 50.49], [-9.16, 0.86, 48.95], [-9.16, 4.56, 47.41], [-9.16, 0.86, 44.32], [-1.03, 5.49, 42.78], [-9.16, 0.86, 41.24], [-1.03, 5.48, 38.21], [-1.03, 1.78, 36.67], [-1.03, 5.48, 35.12], [-9.16, 2.71, 56.6], [-9.16, 4.56, 55.06], [-9.16, 2.71, 53.52], [-7.53, 1.78, 50.49], [-7.53, 3.64, 48.95], [-7.53, 1.78, 47.41], [-7.53, 3.63, 44.32], [-9.16, 2.71, 42.78], [-7.53, 3.63, 41.24], [-9.16, 2.71, 38.22], [-9.16, 4.56, 36.67], [-9.16, 2.7, 35.13], [-2.66, 2.71, 56.6], [-2.66, 4.56, 55.06], [-2.66, 2.71, 53.52], [-1.03, 1.78, 50.49], [-1.03, 3.64, 48.95], [-1.03, 1.78, 47.41], [-1.03, 3.63, 44.32], [-2.66, 2.71, 42.78], [-1.03, 3.63, 41.24], [-2.66, 2.71, 38.22], [-2.66, 4.56, 36.66], [-2.66, 2.69, 35.14]], "relaxed_positions_A": [[-3.87, 0.71, 7.4], [-2.9, 4.57, 8.17], [-2.26, 1.7, 8.29], [-4.77, 2.81, 9.34], [-0.08, 0.15, 9.25], [-3.61, 4.15, 9.8], [-1.34, 1.46, 9.84], [-2.69, 0.39, 10.73], [-2.16, 3.18, 10.7], [-4.62, 4.39, 11.71], [-0.28, 1.6, 11.77], [-3.71, 0.62, 12.61], [-1.17, 3.4, 12.61], [-2.64, 2.05, 13.07], [-2.24, 4.83, 13.07], [-4.49, 0.19, 14.26], [-0.39, 2.97, 14.26], [-1.14, 1.09, 15.5], [-3.74, 3.86, 15.5], [-0.39, 4.76, 16.74], [-4.49, 1.98, 16.74], [-2.24, 2.9, 17.94], [-2.64, 0.12, 17.94], [-1.17, 4.33, 18.39], [-3.71, 1.55, 18.39], [-0.31, 0.59, 19.24], [-4.57, 3.37, 19.24], [-2.13, 4.51, 20.3], [-2.75, 1.73, 20.3], [-1.27, 0.77, 21.15], [-3.61, 3.55, 21.15], [-0.2, 2.2, 21.6], [-4.67, 4.98, 21.6], [-2.05, 0.34, 22.8], [-2.83, 3.12, 22.8], [-3.58, 1.24, 24.04], [-1.3, 4.01, 24.04], [-2.83, 4.91, 25.28], [-2.05, 2.13, 25.28], [-4.67, 3.05, 26.47], [-0.2, 0.27, 26.47], [-3.6, 4.47, 26.93], [-1.28, 1.69, 26.93], [-2.71, 0.71, 27.83], [-2.15, 3.49, 27.77], [-4.6, 4.69, 28.81], [-0.3, 1.88, 28.85], [-3.7, 0.95, 29.74], [-1.1, 3.64, 29.67], [-2.62, 2.36, 30.22], [-2.32, 5.0, 30.24], [-4.4, 0.47, 31.36], [-0.25, 3.32, 31.25], [-3.41, 4.28, 32.06], [-8.75, 0.71, 7.4], [-7.78, 4.57, 8.17], [-7.14, 1.7, 8.29], [-9.64, 2.81, 9.34], [-4.96, 0.15, 9.25], [-8.49, 4.15, 9.8], [-6.22, 1.46, 9.84], [-7.57, 0.39, 10.73], [-7.04, 3.18, 10.7], [-9.5, 4.39, 11.71], [-5.16, 1.6, 11.77], [-8.58, 0.62, 12.61], [-6.05, 3.4, 12.61], [-7.52, 2.05, 13.07], [-7.11, 4.83, 13.07], [-9.37, 0.19, 14.26], [-5.26, 2.97, 14.26], [-6.02, 1.09, 15.5], [-8.61, 3.86, 15.5], [-5.26, 4.76, 16.74], [-9.37, 1.98, 16.74], [-7.11, 2.9, 17.94], [-7.52, 0.12, 17.94], [-6.05, 4.33, 18.39], [-8.58, 1.55, 18.39], [-5.18, 0.59, 19.24], [-9.45, 3.37, 19.24], [-7.01, 4.51, 20.3], [-7.62, 1.73, 20.3], [-6.14, 0.77, 21.15], [-8.48, 3.55, 21.15], [-5.08, 2.2, 21.6], [-9.55, 4.98, 21.6], [-6.93, 0.34, 22.8], [-7.7, 3.12, 22.8], [-8.46, 1.24, 24.04], [-6.17, 4.01, 24.04], [-7.7, 4.91, 25.28], [-6.93, 2.13, 25.28], [-9.55, 3.05, 26.47], [-5.08, 0.27, 26.47], [-8.48, 4.47, 26.94], [-6.16, 1.69, 26.93], [-7.58, 0.71, 27.83], [-7.02, 3.49, 27.78], [-9.47, 4.68, 28.82], [-5.19, 1.89, 28.84], [-8.58, 0.94, 29.75], [-5.96, 3.64, 29.67], [-7.5, 2.37, 30.25], [-7.18, 5.0, 30.23], [-9.26, 0.43, 31.36], [-5.1, 3.35, 31.26], [-8.28, 4.19, 32.03], [-4.3, 5.46, 56.64], [-4.3, 1.76, 55.1], [-4.3, 5.46, 53.56], [-2.67, 4.53, 50.53], [-2.67, 0.84, 48.99], [-2.67, 4.53, 47.44], [-2.67, 0.83, 44.36], [-4.3, 5.46, 42.82], [-2.67, 0.83, 41.27], [-4.29, 5.47, 38.2], [-4.3, 1.78, 36.68], [-4.3, 5.48, 35.13], [-7.55, 5.46, 56.64], [-7.55, 1.76, 55.1], [-7.55, 5.46, 53.56], [-5.92, 4.53, 50.53], [-5.92, 0.84, 48.99], [-5.92, 4.53, 47.44], [-5.92, 0.83, 44.36], [-7.55, 5.46, 42.82], [-5.92, 0.83, 41.27], [-7.55, 5.48, 38.21], [-7.55, 1.79, 36.68], [-7.54, 5.5, 35.14], [-5.92, 2.68, 56.64], [-5.92, 4.54, 55.1], [-5.92, 2.68, 53.56], [-4.3, 1.76, 50.53], [-4.3, 3.61, 48.99], [-4.3, 1.76, 47.44], [-4.3, 3.61, 44.36], [-5.92, 2.69, 42.82], [-4.3, 3.61, 41.27], [-5.92, 2.71, 38.21], [-5.92, 4.56, 36.67], [-5.92, 2.7, 35.13], [-1.05, 5.46, 56.64], [-1.05, 1.76, 55.1], [-1.05, 5.46, 53.56], [-9.17, 4.53, 50.53], [-9.17, 0.84, 48.99], [-9.17, 4.53, 47.44], [-9.17, 0.83, 44.36], [-1.04, 5.46, 42.82], [-9.17, 0.83, 41.27], [-1.05, 5.47, 38.2], [-1.05, 1.78, 36.68], [-1.05, 5.48, 35.12], [-9.17, 2.68, 56.64], [-9.17, 4.54, 55.1], [-9.17, 2.68, 53.56], [-7.55, 1.76, 50.53], [-7.55, 3.61, 48.99], [-7.55, 1.76, 47.44], [-7.55, 3.61, 44.36], [-9.17, 2.69, 42.82], [-7.55, 3.61, 41.27], [-9.18, 2.71, 38.21], [-9.17, 4.56, 36.66], [-9.18, 2.69, 35.13], [-2.67, 2.68, 56.64], [-2.67, 4.54, 55.1], [-2.67, 2.68, 53.56], [-1.04, 1.76, 50.53], [-1.04, 3.61, 48.99], [-1.04, 1.76, 47.44], [-1.04, 3.61, 44.36], [-2.67, 2.69, 42.82], [-1.04, 3.61, 41.27], [-2.67, 2.7, 38.21], [-2.67, 4.55, 36.66], [-2.67, 2.69, 35.14]], "largest_force_eV_per_A": 0.059}, "notes_on_the_results": {"warnings": ["SnNb₂O₆'s bare levels, and so the dipole, are those of its partly filled plane, and may be far from a real surface's. So may the line-up, where the crystals hardly bond."]}, "run_times": ["structure search with the learned potential PET-MAD and D3 (180 atoms): 330 s on 16 vCPUs (AMD EPYC).", "r²SCAN+rVV10 potentials and edges of a bulk crystal in our DFT code, 2 runs (3 to 18 atoms): 9 to 25 s each on 16 vCPUs (AMD EPYC, Intel Xeon).", "HSE06 band edges of a bulk crystal in our DFT code (18 atoms): 12 s on 60 vCPUs (AMD EPYC).", "HSE06 band edges of a bulk crystal in our DFT code (3 atoms): 17 s on 16 vCPUs (AMD EPYC).", "r²SCAN+rVV10 relaxation of a slab in our DFT code, 3 runs (72 to 180 atoms): 141 to 1,622 s each on 16 vCPUs (Intel Xeon).", "r²SCAN+rVV10 single point of a slab in our DFT code, 3 runs (72 to 180 atoms): 17 to 237 s each on 16 vCPUs (AMD EPYC, Intel Xeon)."]}